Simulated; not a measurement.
{"series": "Adsorption of Hf(NMe2)4 on anatase TiO₂(001)", "what_changes": "how the surface is ended", "about": "These values are gathered from the members' own records, and the series may have further members that aren't given here. A pair of members is compared in the methods that have both. The methods disagree on it if two put it in opposite orders, each by more than any stated margin, and it's otherwise too close to tell if one is within that margin. Signs are counted likewise. A percentage is null where the mean size is within the margin. Agreement between methods doesn't show that they're right.", "quantities": [{"quantity": "adsorption energy, in eV", "methods_and_checks": ["Plane-wave PAW DFT, with one adsorbate in a periodic slab's cell. A learned potential proposed the poses, r²SCAN+rVV10 relaxed the best, and the other functionals took its lowest structure, which they relaxed again on metals and left as it was elsewhere, so another form may be lower in them. Each value is for the lowest structure found in which the adsorbate stays whole, counted from the clean slab and the free adsorbate, and is negative for binding. A member that reacted in every start, or in effect in its lowest structure, is missing. Reactions weren't searched for and no barrier was calculated, so a member with no remark on a lower product may be only metastable too. Members can also differ in their cell, as each one's coverage shows, and unlike surfaces in their slab's thickness and in how fully they're ended."], "members": [{"member": "bare anatase TiO₂(001)", "note": "0.8 per nm²; Hf bonded to the surface's O at 2.13 Å, with 2 Ti–O bonds of the slab opened; counted from a metastable form of the clean slab; the search also met a lower product of a reaction, at -5.37 eV in r²SCAN+rVV10; its class is unchecked against measurements", "r²SCAN+rVV10": -4.76, "rev-vdW-DF2": -3.99, "RPBE-D3": -4.02, "HSE06-D3": -4.97, "ωB97M-V": -4.91}, {"member": "fluorinated anatase TiO₂(001), with 4.7 terminal F per nm²", "note": "0.8 per nm²; Hf bonded to the surface's O at 2.13 Å; the search also met a lower product of a reaction, at -3.56 eV in r²SCAN+rVV10; its class is unchecked against measurements", "r²SCAN+rVV10": -3.09, "rev-vdW-DF2": -2.37, "RPBE-D3": -2.39, "HSE06-D3": -3.05, "ωB97M-V": -3.24}, {"member": "hydroxylated anatase TiO₂(001), with 4.7 terminal OH per nm²", "note": "0.8 per nm²; N bonded to the surface's Ti at 2.04 Å; the search also met a lower product of a reaction, at -2.61 eV in r²SCAN+rVV10; its class is unchecked against measurements", "r²SCAN+rVV10": -2.13, "rev-vdW-DF2": -1.41, "RPBE-D3": -1.47, "HSE06-D3": -1.93, "ωB97M-V": -2.27}], "agreement": {"margin": 0.05, "all methods": {"on_each_member's_sign": {"agree": 3, "disagree": 0}, "on_each_pair's_order": {"agree": 3, "disagree": 0}}, "rev-vdW-DF2 against r²SCAN+rVV10": {"on_each_member's_sign": {"agree": 3, "disagree": 0}, "on_each_pair's_order": {"agree": 3, "disagree": 0}, "mean_difference": 0.737, "mean_absolute_difference_as_percent_of_the_mean_size": 22.1, "mean_absolute_difference_in_changes_between_members_as_percent_of_their_mean_size": 1.9}, "RPBE-D3 against r²SCAN+rVV10": {"on_each_member's_sign": {"agree": 3, "disagree": 0}, "on_each_pair's_order": {"agree": 3, "disagree": 0}, "mean_difference": 0.7, "mean_absolute_difference_as_percent_of_the_mean_size": 21.0, "mean_absolute_difference_in_changes_between_members_as_percent_of_their_mean_size": 3.0}, "HSE06-D3 against r²SCAN+rVV10": {"on_each_member's_sign": {"agree": 3, "disagree": 0}, "on_each_pair's_order": {"agree": 3, "disagree": 0}, "mean_difference": 0.01, "mean_absolute_difference_as_percent_of_the_mean_size": 4.5, "mean_absolute_difference_in_changes_between_members_as_percent_of_their_mean_size": 15.6}, "ωB97M-V against r²SCAN+rVV10": {"on_each_member's_sign": {"agree": 3, "disagree": 0}, "on_each_pair's_order": {"agree": 3, "disagree": 0}, "mean_difference": -0.147, "mean_absolute_difference_as_percent_of_the_mean_size": 4.4, "mean_absolute_difference_in_changes_between_members_as_percent_of_their_mean_size": 0.4}}}]}